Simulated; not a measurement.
{"film": "amorphous In–Ga oxide (In:Ga = 1:1)", "defect": "an added N₂ molecule", "series": "N₂ molecules in amorphous In–Ga oxide (In:Ga = 1:1), from site to site", "method": "Plane-wave PAW DFT in our DFT code, at the one k-point (¼, ¼, ¼) and at the film's own fixed lattice. r²SCAN found the structures, with the middle of a smooth cutoff at 330 eV in the searches and then at 540 eV. HSE06, DD-PBE0 and HISS are single points at those structures, at 510 eV. DD-PBE0 has 1/ε∞ = 0.275 of exact exchange, by the film's calculated ε∞, and HISS is a double range-separated hybrid. An even number of electrons was relaxed without spin, and then tested for a lower magnetic state in r²SCAN, but not in the hybrids. \"HSE06, relaxed\" is no single point, but has each structure converged again in HSE06. At each charge DFT relaxed starting structures about the site. Where a first round of those gave a form of the wanted sort, with an even number of electrons, a learned potential proposed more. The lowest form of that sort was taken, which needn't be the lowest in the cell. Where hops were searched, it then settled, step by step, into any lower minimum that it reaches with its charge kept, either over less than 0.2 eV or, if that minimum is no hop away, by a way no higher than its lowest hop. The film wasn't annealed about it. Only whole, neutral N₂ was searched. The first starts lay within about 3.5 Å of the chosen O, and were followed wherever they relaxed to. No dispersion correction was added, which would lower a molecule's energy in the film. Its turning and rattling are treated as harmonic vibrations, which is crude in a wide void. A hop moves the defect by over 1.5 Å, or changes which anions are bonded to each other. It keeps its charge all the way, and in r²SCAN has a barrier back of at least 0.15 eV. Ways on which the charge leaves for a band weren't aimed at, and don't count. A hop may only cross the void that it's in, and leaving that can take several times as much, so the lowest doesn't show how mobile it is. It starts beside its cell's widest void, so the barriers to leaving that are probably higher than those between narrower places. A hop's barrier is r²SCAN's highest saddle over the start, with no zero-point energy or correction for images. Where it has several, those within 0.1 eV of that one were tested too, and some lower ones, as where its prefactor is large. Its rate adds the waiting time over any of them that lengthens the wait by a quarter or more in some method. An untested one may still be the slowest. A rate is along that one way, and counts no time in any minimum but the start. A hop's end may fall further. A single hop may be undone, so these aren't the activation energies of diffusion. Climbing-image nudged elastic bands (NEBs) ran towards the likeliest neighbouring minima. A saddle was sought at each hump, and any that converged was relaxed down both sides, until saddles, or NEBs with no hump, joined the two ends, or a few rounds had run. The lowest hops found are given, with each sort of end in turn. Rates are from harmonic transition-state theory with quantum modes and no thermal expansion, times Skodje and Truhlar's tunnelling factor for a parabolic barrier. A prefactor is one saddle's rate divided by exp(−barrier/kT), so it includes the zero-point energy, which the barrier leaves out. Every method's rate has r²SCAN's prefactor, in which any other mode within 15 cm⁻¹ of zero counts as 15. The modes are the whole cell's, at the lower cutoff. Structures and charges are r²SCAN's. A way that was still unjoined after a few rounds of NEBs was dropped, unless those put it under every joined hop, in which case more were run. In, Ga and Zn count as bonded to O, F or N within 2.65, 2.35 and 2.5 Å, and to Cl within 0.35 more. Two anions are bonded within 2.1 Å, or 2.3 with Cl. A metal's count of O leaves out an added O₂. Its bond to O is broken or made if it passes that length by 0.15 Å on both sides.", "film's_making": "The film is modelled by 8 cubic, periodic and stoichiometric cells of 180 atoms, with no surface and no hydrogen of their own. A learned potential cooled each from a melt, at 10 K/ps from 1,900 to 700 K, at no pressure. r²SCAN relaxed the cells to zero pressure, though a cube keeps a shear stress of about 1 GPa, and aged them: it put a vacancy (neutral, and +2) or a proton at each O, or a hydride beside each metal atom, relaxed, undid that and relaxed again, and kept any form that was over 0.04 eV lower with no O–O or metal–metal bond. A wider search can still find lower ones. A sputtered or ALD film isn't made so, and its structure may differ.", "known_errors": "At 14 sites of seven such defects in two compositions, r²SCAN's search was repeated with about twice the starts and paths. Two, of F and Cl in an O's place, found lower starts and hadn't ended. Of the others' 14 lowest barriers, eight stayed within 0.05 eV, and six fell, by 3 to 23%, so a lower hop is often missed. Converged again in cells four times as large, in r²SCAN at the lower cutoff, 13 barriers moved by 0.06 eV (root mean square; 4% of their mean), and one of them by about 20%. Another, which moves 26 atoms, didn't converge there. At the same structures, 94 r²SCAN barriers, none of them O₂'s, differed in VASP by 0.05 eV (root mean square; 4% of their mean), and the oxide ion's by 9%. Against the RPA at the same structures, 131 barriers of F, Cl, N₂ and the oxide ion differed by 8% in r²SCAN, 4% in HSE06, 5% in DD-PBE0 and 14% in HISS (root mean squares, over their mean of 1.3 eV). These defects' prefactors weren't tested, and nor was the harmonic approximation.", "lab_check": "We know of no measured barrier or rate that is surely this defect's, so these values are unchecked.", "cell": {"atoms": "In36 Ga36 O108", "side_Å": 13.14, "film's_density_g/cm³": 6.02}, "site": "cell 1, site 130, an O that was chosen beside its cell's widest void", "charges": [{"charge": "0", "start": {"it_is": "an N₂ molecule", "bonds": ["N–N at 1.095 Å"], "its_anions": [{"atom": "N", "its_metals_(and_how_many_O_each_has)": "none", "Bader_charge_e": -0.06}, {"atom": "N", "its_metals_(and_how_many_O_each_has)": "none", "Bader_charge_e": -0.06}]}, "search": "12 relaxations at neighbouring places, 18 NEBs and 6 saddles, some of which may be the same", "hops": [{"hop": "N₂ moves to another place", "its_move_Å": 5.19, "saddles_on_the_way": 3, "film's_change": {"furthest_move": "N by 5.84 Å", "move_over_0.5_Å": "2 N, 1 Ga, 6 O and 2 In", "bonds_broken": "3 In–O and 2 Ga–O", "bonds_made": "2 In–O and 3 Ga–O"}, "saddle": {"its_unstable_mode_moves_most": "N", "bonds": ["N–N at 1.100 Å"], "its_anions": [{"atom": "N", "its_metals_(and_how_many_O_each_has)": "In at 2.51 Å (5 O)", "Bader_charge_e": -0.09}, {"atom": "N", "its_metals_(and_how_many_O_each_has)": "none", "Bader_charge_e": -0.02}], "atoms_within_3.5_Å_of_the_moving_N_xyz": "N 0.00 0.00 0.00; N -0.41 -0.39 0.94; O 1.79 -1.47 -0.90; O -2.04 1.47 0.17; O 2.33 0.65 0.84; Ga 2.13 -1.19 0.83; O 0.77 2.27 -1.17; In -2.62 -0.47 -0.25; O -1.52 -2.48 -0.01; Ga -0.87 2.73 -0.59; O 1.05 -2.26 1.89; O -0.10 1.06 2.95; O -2.26 -0.80 -2.19", "imaginary_wavenumber_cm⁻¹": 73}, "end": {"it_is": "an N₂ molecule", "bonds": ["N–N at 1.097 Å"], "its_anions": [{"atom": "N", "its_metals_(and_how_many_O_each_has)": "Ga at 2.29 Å (4 O)", "Bader_charge_e": -0.1}, {"atom": "N", "its_metals_(and_how_many_O_each_has)": "In at 2.45 Å (4 O)", "Bader_charge_e": -0.08}]}, "end_over_the_start_eV": {"r²SCAN": 1.69, "HSE06": 1.59, "DD-PBE0": 1.56, "HISS": 1.43, "HSE06, relaxed": 1.59}, "barrier_eV": {"r²SCAN": 2.26, "HSE06": 2.12, "DD-PBE0": 2.09, "HISS": 2.01, "HSE06, relaxed": 2.14}, "barrier's_range_across_methods": {"eV": 0.25, "percent_of_their_mean": 12}, "zero-point_change_eV": 0.07, "rates": {"100 °C": {"prefactor_THz": 0.09, "log10_of_the_rate_per_second": {"r²SCAN": -19.6, "HSE06": -17.7, "DD-PBE0": -17.3, "HISS": -16.2, "HSE06, relaxed": -17.9}, "range_in_decades": 3.4}, "250 °C": {"prefactor_THz": 0.12, "log10_of_the_rate_per_second": {"r²SCAN": -10.7, "HSE06": -9.4, "DD-PBE0": -9.0, "HISS": -8.3, "HSE06, relaxed": -9.5}, "range_in_decades": 2.4}, "400 °C": {"prefactor_THz": 0.14, "log10_of_the_rate_per_second": {"r²SCAN": -5.8, "HSE06": -4.8, "DD-PBE0": -4.5, "HISS": -3.9, "HSE06, relaxed": -4.9}, "range_in_decades": 1.9}}}], "barriers_of_the_other_hops_that_were_found,_in_r²SCAN_at_the_lower_cutoff_eV": [3.98]}], "note_on_the_runs": "A run of rough relaxations has up to four, with the time of all and the steps of the longest.", "run_times": ["rough r²SCAN relaxations of a search, in our DFT code, 3 runs (182 atoms): 647 to 1,153 s each on 4 vCPUs (AMD EPYC, Intel Xeon).", "rough r²SCAN bands, with their saddles and descents, in our DFT code, 18 runs (182 atoms): 163 to 4,955 s each on 4 vCPUs (AMD EPYC, Intel Xeon).", "r²SCAN saddle search and single point, in our DFT code (182 atoms): 301 s on 8 vCPUs (AMD EPYC).", "single points in HSE06, DD-PBE0, HISS, with the search for lower states, in our DFT code (182 atoms): 60 s on one H100.", "HSE06 saddle search and single point, in our DFT code (182 atoms): 41 s on one H100.", "r²SCAN relaxation and single point, in our DFT code (182 atoms): 300 s on 8 vCPUs (AMD EPYC).", "single points in HSE06, DD-PBE0, HISS, with the search for lower states, in our DFT code (182 atoms): 1,393 s on 16 vCPUs (Intel Xeon).", "HSE06 relaxation and single point, in our DFT code (182 atoms): 29 s on one H100.", "the whole cell's rough r²SCAN force constants, by finite differences, in our DFT code, 2 runs (182 atoms): 14,698 to 21,944 s each on 4 vCPUs (AMD EPYC)."]}